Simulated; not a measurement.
{"reaction": "Mo(EtCp)2 + N2O → MoO(EtCp)2 + N2", "what": "Oxidation in the gas: N2O gives its O to the metal.", "abbreviations": {"EtCp": "ethylcyclopentadienyl, C7H9"}, "about": "One reaction of two uncharged molecules in the gas. The first is a precursor for atomic layer or chemical vapour deposition, a fragment of one or the product of its earlier exchanges, and the other a co-reactant, etchant, by-product or radical that it may meet. Such reactions run where doses overlap, and are only analogues of those on a surface. The reaction was listed by rule, so the same pair may react faster in another way, and its molecules may never have been made. Each is taken as a monomer, though some, such as BH3 and many of Al's, dimerise. Formulas show which atoms are joined, and no multiple bonds.", "method": {"program": "PySCF 2.15.1, in Gaussian basis sets with density fitting. Elements beyond Kr have scalar-relativistic core potentials, and lighter ones no relativity.", "search": "The learned potential OrbMol-v2 searched each molecule's shapes, conformers and spins. It sought the path from random guesses with the bonds half made, and by drawing the free molecules together, and followed each saddle down on both sides. Isomers of one complex are taken to interconvert freely.", "structures": "The lowest few forms of each molecule and the lowest path's saddles were relaxed in ωB97X-D3(BJ), in def2-TZVP with def2-SVP on C and H. So were that path's intermediates, and the reactants' complex and the deepest one where the potential binds them by over 34 kJ/mol, in one whole spin. That functional also gave the harmonic vibrations (by finite differences), the dipoles, the Mayer bond orders and the Hirshfeld charges, whose free atoms are spherical, spin-restricted Hartree–Fock ones.", "energies": "Single points on those structures in def2-TZVPD, with no counterpoise correction. ωB97M-V is the main method, and each molecule has the spin that is lowest in it. Open shells are unrestricted, and so is a singlet saddle, pair's complex or molecule with a partly filled d shell, where ωB97X-D3(BJ) finds that lower. Those states were tested for stability only in that functional, from which the others start. The d⁰ molecules of Cr, Ru and Os were tested too, unless a doubt says otherwise, but are taken as open shells only where all four functionals prefer that by 8 kJ/mol or more, since exact exchange favours it. Other singlet molecules are restricted and untested. r²SCAN has no exact exchange, and usually puts barriers too low. Spin–orbit coupling is left out, but for the levels of free O, OH and halogen atoms, which are from separate first-order PBE0 runs in our DFT code.", "thermal_terms": "Ideal gases at 1 bar, of rigid rotors with unscaled harmonic vibrations, each in one conformer. The entropy of modes under about 100 cm⁻¹ is damped by Grimme's formula. All the methods share these terms.", "rates": "Transition-state theory from the free reactants over each saddle, with Eckart's tunnelling. That is in series with their meeting, as hard spheres 5 Å across, and with the products' parting, by detailed balance with such a meeting (or for a single product, with its falling apart at kT/h). They're forward rates, in the limit of high pressure, with any complex in a steady state. An error of 10 kJ/mol changes one eightfold at 300 °C. The shared entropies' error can be tenfold too, and isn't in the spread."}, "known_errors": ["Against measurements on small molecules, ωB97M-V missed three of our five marks. Its reaction enthalpies are off by 7 kJ/mol on average (8%) in 27 cases with no transition metal, which passed, and by 20 (24%) in 14 with one, which missed. Its 16 rates of abstraction are off threefold on average, which passed. Its 12 other rates are off twentyfold, and their changes between like cases by 106%, which missed. The worst are its only two of transition metals: Ti(NMe2)4 with NH3 is ten million times too slow, for no known reason, and Fe(CO)4 with H2, which changes spin, 20,000 times too fast. Its 20 activation energies are off by 7 kJ/mol (42%), which missed. In that order CCSD(T), which lacks that Ti case, is off by 6%, 16%, elevenfold, eightfold and 21%. Four more cases have no calculated rate. Nearly all the rates are of silanes and germanes, and none is of Mo, W, Ru, Rh or Ir, nor of an exchange between centres, a silylation, an addition to an oxo or a transfer of O.", "In 47 random cases with a rate, most of them small, a separate search from other random starts gave one over ten times higher in 1 (2%), by 300,000 times, and over ten times lower in 2.", "DFT refines only the potential's lowest saddle for a stage, unless that fails. "], "molecules": {"Mo(EtCp)2": {"spin": "triplet", "other_spins_over_it_kJ_mol": {"singlet, as one determinant that mixes spins (⟨S²⟩ is 0.99 in ωB97M-V), so the pure spin's gap can be twice this": {"ωB97M-V": 29.4, "PW6B95-D3(BJ)": 28.2, "PBE0-D3(BJ)": 30.3, "r²SCAN-D4": 33.1}}, "charges_e": ["Mo +0.36"], "dipole_D": 1.06, "symmetry_number": 2}, "N2O": {"spin": "singlet", "reacting_bonds": ["N–O 1.18 Å, order 1.74"], "charges_e": ["N +0.22"], "dipole_D": 0.16, "symmetry_number": 1}, "MoO(EtCp)2": {"spin": "singlet", "reacting_bonds": ["Mo–O 1.70 Å, order 1.97"], "charges_e": ["Mo +0.52"], "dipole_D": 2.46, "symmetry_number": 1}, "N2": {"spin": "singlet", "dipole_D": 0.0, "symmetry_number": 2}}, "reaction_enthalpy_at_298_K_kJ_mol": {"ωB97M-V": -360.6, "PW6B95-D3(BJ)": -344.3, "PBE0-D3(BJ)": -308.6, "r²SCAN-D4": -333.5, "range": "52.0 kJ/mol, 15% of their mean size", "signs": "agree"}, "of_which_zero_point_kJ_mol": -1.3, "reaction_entropy_at_298_K_J_mol_K": -12.0, "ωB97M-V_reaction_free_energy_at_1_bar_kJ_mol": {"100 °C": -356.0, "200 °C": -354.8, "300 °C": -353.6, "400 °C": -352.4}, "paths": [{"whole_spin": "singlet", "tries": 272, "path": "The lowest found. A lower one may exist.", "stages": [{"imaginary_mode_cm-1": "255i", "enthalpy_over_the_free_reactants_at_298_K_kJ_mol": {"ωB97M-V": -77.0, "PW6B95-D3(BJ)": -83.3, "PBE0-D3(BJ)": -60.3, "r²SCAN-D4": -110.9, "range": "50.6 kJ/mol, 61% of their mean size", "signs": "agree"}, "of_which_zero_point_kJ_mol": 2.6, "entropy_at_298_K_J_mol_K": -182.6, "parting": ["N–O 2.00 Å, order 0.34"], "forming": ["Mo–O 1.91 Å, order 1.27"], "other_bonds_between_the_two": ["Mo–N 2.19 Å, order 0.45"], "charge_on_the_first_reactants_atoms_e": 0.55, "structure_Å": "Mo 0.00 0.00 0.00; C -3.66 -1.82 0.88; H -4.20 -2.77 0.79; H -2.80 -1.98 1.55; H -4.34 -1.09 1.34; C -3.16 -1.35 -0.49; H -2.47 -2.11 -0.89; H -4.00 -1.24 -1.20; C -2.40 -0.07 -0.45; C -2.13 0.73 0.68; H -2.52 0.57 1.68; C -1.31 1.84 0.25; H -1.04 2.70 0.87; C -1.00 1.69 -1.12; H -0.47 2.39 -1.76; C -1.65 0.47 -1.53; H -1.61 0.04 -2.53; C 2.62 -3.28 1.09; H 2.43 -3.23 0.01; H 2.59 -4.34 1.38; H 3.65 -2.91 1.28; C 1.58 -2.48 1.86; H 1.69 -2.62 2.95; H 0.57 -2.82 1.56; C 1.58 -1.01 1.57; C 0.77 -0.04 2.20; H 0.12 -0.23 3.05; C 1.03 1.24 1.58; H 0.67 2.19 1.95; C 1.94 1.05 0.51; H 2.40 1.81 -0.11; C 2.24 -0.36 0.49; H 2.89 -0.85 -0.23; N 0.81 -0.85 -1.85; N 0.52 -1.93 -1.81; O -0.42 -1.87 -0.04"}]}, {"whole_spin": "triplet", "tries": 672, "path": "The lowest found. A lower one may exist.", "stages": [{"saddle_between": "the reactants' complex and the products' complex, by descents on the potential, whose saddle is like this one", "imaginary_mode_cm-1": "501i", "enthalpy_over_the_free_reactants_at_298_K_kJ_mol": {"ωB97M-V": -16.3, "PW6B95-D3(BJ)": -10.4, "PBE0-D3(BJ)": 1.3, "r²SCAN-D4": -23.8, "range": "25.1 kJ/mol, 194% of their mean size", "signs": "too near zero to tell"}, "of_which_zero_point_kJ_mol": -1.6, "entropy_at_298_K_J_mol_K": -165.3, "parting": ["N–O 1.48 Å, order 0.81"], "forming": ["Mo–O 2.05 Å, order 0.64"], "charge_on_the_first_reactants_atoms_e": 0.37, "spin_on_them": 1.02, "structure_Å": "Mo 0.00 0.00 0.00; C 1.12 3.13 2.30; H 0.88 4.13 2.69; H 1.11 3.18 1.20; H 2.15 2.88 2.62; C 0.11 2.10 2.79; H -0.91 2.41 2.51; H 0.14 2.04 3.89; C 0.34 0.71 2.26; C -0.65 -0.32 2.18; H -1.70 -0.20 2.48; C -0.06 -1.50 1.66; H -0.53 -2.48 1.56; C 1.31 -1.18 1.38; H 2.07 -1.87 1.02; C 1.55 0.19 1.74; H 2.49 0.72 1.67; C 0.78 3.08 -2.49; H 1.75 2.83 -2.94; H 0.92 3.15 -1.40; H 0.49 4.07 -2.87; C -0.28 2.04 -2.82; H -1.25 2.36 -2.41; H -0.41 1.96 -3.91; C 0.02 0.66 -2.30; C -0.96 -0.36 -2.06; H -2.03 -0.25 -2.21; C -0.29 -1.54 -1.60; H -0.75 -2.51 -1.42; C 1.10 -1.21 -1.53; H 1.90 -1.90 -1.26; C 1.28 0.15 -1.95; H 2.23 0.68 -2.02; N -2.96 0.94 0.21; N -2.32 1.89 0.15; O -0.84 1.87 0.04"}], "lowest_complexes_found": [{"what": "the reactants' complex", "enthalpy_over_the_free_reactants_at_298_K_kJ_mol": {"ωB97M-V": -9.8, "PW6B95-D3(BJ)": -10.4, "PBE0-D3(BJ)": -8.9, "r²SCAN-D4": -7.8, "range": "2.6 kJ/mol, 28% of their mean size", "signs": "agree"}, "entropy_at_298_K_J_mol_K": -128.3, "parting": ["N–O 1.18 Å, order 1.70"], "forming": ["Mo–O 4.27 Å, order 0.00"], "charge_on_the_first_reactants_atoms_e": -0.02, "spin_on_them": 1.99}]}], "rates": {"whole_spin": "singlet", "°C": [100, 200, 300, 400], "log10_rate_constant_cm3_per_molecule_and_s": {"ωB97M-V": [-9.4, -9.4, -9.4, -9.7], "PW6B95-D3(BJ)": [-9.4, -9.4, -9.4, -9.5], "PBE0-D3(BJ)": [-9.5, -9.6, -10.1, -10.7], "r²SCAN-D4": [-9.4, -9.4, -9.4, -9.3], "range": [0.1, 0.2, 0.7, 1.4]}, "ωB97M-V_log10_chance_per_collision": [0.0, 0.0, -0.1, -0.3], "ωB97M-V_limited_at_300_°C_by": "the reactants' meeting, so this is only a ceiling, and the need to line up can make the real rate far lower", "ωB97M-V_tunnelling_factor_at_the_highest_saddle": [1.0, 1.0, 1.0, 1.0]}, "doubts": ["N2O's saddles are easily missed. In 49 such reactions of carbonyls, half as many tries again raised three rates (6%) by two to six powers of ten, so a far faster path may exist.", "Some of these results are doubtful; see the notes after them."], "notes_on_the_results": {"doubts": ["The rate is the singlet path's, which the reactants in their lowest spins can reach only by a change of spin. That crossing wasn't calculated, and can make it far slower.", "The triplet path, which the reactants enter with no crossing, gives a log10 rate constant of -13.2 at 300 °C in ωB97M-V, which is what would remain if they never crossed on the way in.", "Its highest saddle lies below the free reactants in electronic energy, where transition-state theory overstates the rate. No barrier was sought on the way into the complex before it."]}, "run_times": ["search over shapes, conformers and spins, with the learned potential OrbMol-v2, 2 runs (33 to 34 atoms): 263 to 435 s each on 16 vCPUs (AMD EPYC, Intel Xeon).", "ωB97X-D3(BJ) relaxations and vibrations, and single points in four functionals, in PySCF, 2 runs (33 to 34 atoms): 12,511 to 15,910 s each on 16 vCPUs (AMD EPYC).", "search over shapes, conformers and spins, with the learned potential OrbMol-v2, 2 runs (2 to 3 atoms): 12 to 19 s each on 4 vCPUs (AMD EPYC, Intel Xeon).", "ωB97X-D3(BJ) relaxations and vibrations, and single points in four functionals, in PySCF, 2 runs (2 to 3 atoms): 9 to 39 s each on 4 vCPUs (AMD EPYC).", "search for a reaction's path, with the learned potential OrbMol-v2, 4 runs (36 atoms): 4,466 to 6,628 s each on 16 vCPUs (AMD EPYC).", "ωB97X-D3(BJ) saddle search and vibrations, and single points in four functionals, in PySCF, 2 runs (36 atoms): 17,386 to 19,818 s each on 16 vCPUs (AMD EPYC).", "ωB97X-D3(BJ) relaxation of a complex, its vibrations, and single points in four functionals, in PySCF (36 atoms): 27,584 s on 16 vCPUs (AMD EPYC)."]}